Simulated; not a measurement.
{"formula": "La2PtGa8", "space_group": "P4/mmm", "property": "orbital make-up of the electronic states", "method": {"name": "r²SCAN, with Löwdin's projections of the states", "program": "our DFT code", "known_error": "In our tests on 61 crystals, our DFT code and VASP agreed within 0.05 eV on a centre and 1 point on a share nine times in ten, but another choice of orbitals often changes a share by 10 to 60% of itself, and typically moves a centre by 0.1 eV, or by 0.3 for an early metal's d and 0.7 for a metal's p."}, "notes": ["Our DFT code projects the states on free atoms' orbitals, made orthogonal by Löwdin's method, and our own script averages over energy, so counts and shares are approximate.", "A shell's centre is the mean energy of the middle 80% of its filled states, over all its element's atoms, and its marks are the means around their 10% and 90% points. Its count includes its share of the bonds, so a formally empty shell has one too.", "Energies are from the Fermi level, and states are counted down to −12 eV, or −17 for La 5d, Ga 4s and Ga 4p. A shell may have gaps between its marks, so its centre is a mean and needn't be a level. Weight in a distant band can pull a mark far out, and the centre too.", "Densities of states are of both spins, and are converged to about 5%, except beside narrow peaks and in dips. Those at the Fermi level are averaged over about 0.1 eV, so beside a steep edge they take in its tail.", "The rest of the states lies in shells that aren't named, such as most elements' outer s, or in no orbital, as between the atoms. Most metals' empty p shells aren't projected on, so their neighbours' counts and shares take in part of that weight.", "The d shell of La is wide enough to take in part of the neighbours' states, so its weight in the filled states and at the Fermi level can be too high.", "The f shell of La is empty in the free atom, so its count is mixed in from other states, and its weight in the filled states and at the Fermi level depends much on the projection.", "These states are calculated without spin–orbit coupling, which would split Pt 5d."], "values": {"filled_shells": {"La 5d": {"electrons_per_atom": 2.6, "centre_eV": -2.76, "lower_mark_eV": -6.7, "upper_mark_eV": -0.6}, "La 4f": {"electrons_per_atom": 0.2, "centre_eV": -1.5, "lower_mark_eV": -4.8, "upper_mark_eV": -0.2}, "Pt 5d": {"electrons_per_atom": 8.9, "centre_eV": -4.38, "lower_mark_eV": -6.3, "upper_mark_eV": -2.5}, "Ga 4s": {"electrons_per_atom": 1.2, "centre_eV": -6.05, "lower_mark_eV": -8.9, "upper_mark_eV": -2.5}, "Ga 4p": {"electrons_per_atom": 1.9, "centre_eV": -3.28, "lower_mark_eV": -9.2, "upper_mark_eV": -0.7}}, "states_at_the_fermi_level_per_eV_per_atom": 0.35, "mean_states_per_eV_per_atom_in_ranges_from_the_fermi_level": {"−1.5 to 0 eV": 0.45, "−0.3 to 0 eV": 0.34, "0 to 0.3 eV": 0.42, "0 to 1.5 eV": 0.42}, "shares_at_the_fermi_level_percent": {"Ga 4p": 52, "La 5d": 23, "Ga 4s": 11, "La 4f": 6, "Pt 5d": 5, "the rest": 3}, "states_at_the_fermi_level_per_eV_per_atom_of_its_element": {"La 5d": 0.44, "La 4f": 0.12, "Pt 5d": 0.18, "Ga 4s": 0.053, "Ga 4p": 0.25}}, "structure": {"cell": {"a": 4.433, "c": 11.518}, "sites": [["La", "2g", 0, 0, 0.305], ["Pt", "1a", 0, 0, 0], ["Ga", "2e", 0, 0.5, 0.5], ["Ga", "2h", 0.5, 0.5, 0.2914], ["Ga", "4i", 0, 0.5, 0.1181]], "relaxed_in": "r²SCAN", "starting_structure": "a guess, made by putting other elements into a structure that a learned potential had relaxed, and scaling its cell"}, "ground_state": {"method": "r²SCAN", "program": "our DFT code", "energy_above_hull_meV_per_atom": 157, "magnetic_order": "none"}, "notes_on_the_results": {"notes": ["Within 1.5 eV of the Fermi level the density of states, per eV and atom and averaged over about 0.1 eV, is highest (0.87) at the lower end of that range. Within 1.5 eV of the Fermi level it is lowest (0.22) at the upper end of that range."]}, "run_times": {"this_property": ["Our DFT code, r²SCAN single point with density of states (11 atoms, 192 k-points, 1,350-point k-mesh for the density of states): 17 s on 16 vCPUs (AMD EPYC)."]}}